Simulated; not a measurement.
{"title": "Diffusion of Be through Ni₂Si, as an interstitial", "series": ["Be in silicides, between the sites", "Guests in Ni₂Si, between the sites"], "method": "Plane-wave PAW DFT in our DFT code, in a neutral periodic cell of the ideal crystal, of fixed size, at 0 K, with no zero-point energy or spin–orbit coupling. The learned potential PET-OMat-S 1.0 proposed starting structures, and gives none of the values. r²SCAN relaxed them with quicker settings: a 2×2×2 k-mesh, a smearing of 0.2 eV, coarser grids, larger cores for a host's late metals, and plane waves that fade out around 390 eV. r²SCAN's energies are single points at those structures, on a 7×7×6 mesh (interpolated from a coarser one) with that cutoff at 510 eV and a search for lower electronic and magnetic states, and are extrapolated from a smearing of 0.1 eV to none. PBEsol, RPBE and optB86b-vdW gave single points on the coarse mesh, with spin only where r²SCAN has moments and with those structures stretched to each one's own lattice, and take r²SCAN's correction for the mesh.", "search": "The potential found 12 forms and tried 58 paths between them. r²SCAN then made 17 relaxations, screened the saddles that could matter by single points, and made 15 climbing-image elastic bands, from bent starts. No saddle's vibrations were calculated. The search lets the guest push out a host atom that stays near, but adds no other defect to the ideal crystal. This is diffusion through the perfect lattice, while in a real film grain boundaries are often much faster.", "definitions": "The migration barrier is the highest saddle of the lowest path found on which the guest can travel without end, over the defect's lowest form. The highest saddle over the guest's own element is the solution energy plus the barrier. The guest comes from hexagonal close-packed Be. A relaxation volume is by how much the defect would swell the crystal at a fixed shape (which the bulk modulus also assumes), and directions are on the conventional cell's three axes.", "known_errors": "Interstitials' barriers in compounds haven't been checked against measurements. In tests, a final mesh 1.6 times as dense moved 9 barriers by 0.01 eV on average (0.4% of their size, and 0.03 eV at most), and 21 vacancies' formation energies by 0.03 eV on average (1.4% of their size, and 0.13 eV at most). Cells of twice the size moved 14 barriers by 0.09 eV on average (3.0% of their size, and 0.39 eV at most), and 12 vacancies' formation energies by 0.07 eV on average (2.3% of their size, and 0.29 eV at most). VASP in our DFT code's place moved 7 barriers by 0.01 eV on average (0.3% of their size, and 0.02 eV at most), and 4 vacancies' formation energies by 0.01 eV on average (0.3% of their size, and 0.02 eV at most). The search can miss a lower path or form. Of 53 routes that a test searched again, twice as hard and with other potentials, 4 ended with a saddle or a resting form over 0.1 eV lower, and 2 with one that much higher, by up to 23% of the barrier. ", "host": {"name": "Ni₂Si", "structure": "Co₂Si type", "space_group": "Pnma (62)", "r²SCAN lattice constants, Å": [4.93, 3.698, 7.01], "r²SCAN bulk modulus, GPa": 219, "supercell": "96 sites, at least 10.19 Å from their images", "formation energy, eV per atom": {"r²SCAN": -0.53, "PBEsol": -0.62, "RPBE": -0.51, "optB86b-vdW": -0.54}, "r²SCAN mean Bader charges, e": {"Ni": -0.28, "Si": 0.56}, "r²SCAN chemical potentials, in eV from the pure elements'": {"Ni-rich": {"Ni": 0.0, "Si": -1.58}, "Si-rich": {"Ni": -0.79, "Si": 0.0}}}, "values": {"migration barrier, eV": {"r²SCAN": 0.61, "PBEsol": 0.67, "RPBE": 0.52, "optB86b-vdW": 0.58}, "solution energy, eV": {"r²SCAN": 2.19, "PBEsol": 2.16, "RPBE": 1.96, "optB86b-vdW": 2.05}, "highest saddle over the guest's own element, eV": {"r²SCAN": 2.79, "PBEsol": 2.82, "RPBE": 2.48, "optB86b-vdW": 2.62}, "directions": "That barrier is for travel along [0 1 0] or any equivalent.", "migration barrier within the (1 0 0) plane or any equivalent, eV": {"r²SCAN": 0.94, "PBEsol": 0.95, "RPBE": 0.8, "optB86b-vdW": 0.84}, "migration barrier in all three dimensions, eV": {"r²SCAN": 0.97, "PBEsol": 0.93, "RPBE": 0.85, "optB86b-vdW": 0.86}, "agreement": "r²SCAN, PBEsol, RPBE and optB86b-vdW put the migration barrier from 0.52 to 0.67 eV, a spread of 25% of r²SCAN's value."}, "rates": {"about": "Each is log₁₀ of a rate in s⁻¹, as ν exp(−E/kT) with that functional's energy. ν is 5.3 THz, the frequency in a sine-shaped well of the limiting hop's r²SCAN height, length and mass. That leaves out the entropy and the number of equivalent hops, which can add two or more decades, and an error of 0.1 eV is 0.75 decades at 400 °C.", "one interstitial's passages over the highest saddle": {"100 °C": {"r²SCAN": 4.6, "PBEsol": 3.7, "RPBE": 5.6, "optB86b-vdW": 4.9}, "400 °C": {"r²SCAN": 8.2, "PBEsol": 7.7, "RPBE": 8.8, "optB86b-vdW": 8.4}, "800 °C": {"r²SCAN": 9.9, "PBEsol": 9.6, "RPBE": 10.3, "optB86b-vdW": 10.0}}}, "the lowest form, in r²SCAN": {"form": "The guest lies off the sites, 1.07 Å from the nearest. Empty or shared site: Ni (1.1 Å from the guest). An atom of Ni lies off the sites, 1.94 Å from the guest.", "guest's nearest atoms' distances, Å": {"Ni": [1.94, 1.98, 2.17, 2.18, 2.18], "Si": [2.3, 2.4, 2.4]}, "guest's Bader charge, e": 1.57, "guest's Bader volume, Å³": 1.8, "guest's moment, μB": 0.0, "relaxation volume, Å³": 11.7, "atoms around the guest (x y z from it, Å)": "Ni -0.17 0.00 -1.94; Ni -1.11 0.00 1.64; Ni 2.12 0.00 -0.47; Ni 0.83 1.91 0.65; Ni 0.84 -1.91 0.65; Si 1.34 0.00 1.87; Si -1.48 -1.88 0.24; Si -1.48 1.88 0.24; Ni -2.59 0.00 -0.45; Si 1.05 -1.84 -1.68; Si 1.05 1.84 -1.68; Ni -1.77 -1.85 -2.08; Ni -1.77 1.85 -2.08"}, "the highest saddle, in r²SCAN": {"on a hop in which": "the guest moves 1.95 Å and an atom of Ni moves 1.09 Å", "guest's nearest atoms' distances, Å": {"Ni": [1.91, 2.1, 2.16, 2.31, 2.43], "Si": [2.09, 2.15]}, "guest's Bader charge, e": 1.52, "guest's Bader volume, Å³": 2.0, "guest's moment, μB": 0.0, "relaxation volume, Å³": 13.0, "atoms around the guest (x y z from it, Å)": "Ni -0.08 1.82 -0.57; Si 1.36 -1.11 1.13; Ni -1.18 -1.02 1.41; Si -1.64 -1.03 -0.93; Ni 1.41 -0.97 -1.31; Ni 0.51 0.90 2.06; Ni 2.25 0.89 0.24; Ni -2.43 0.89 0.35; Ni -0.11 -2.67 -0.31; Si 0.81 0.95 -2.48; Ni -2.04 0.93 -2.10; Ni -0.53 -0.92 -3.05; Si 1.19 2.86 0.97; Si -1.71 0.91 2.62; Ni -1.19 2.83 1.40"}, "path": {"about": "Energies here are r²SCAN's with the quicker settings, over form A, which is the lowest with the final ones. These hops can be repeated without end, and each round advances the guest by 3.7 Å along [0 1 0] on average.", "forms": {"A": {"energy, eV": 0.0, "form": "The guest lies off the sites, 1.07 Å from the nearest. Empty or shared site: Ni (1.1 Å from the guest). An atom of Ni lies off the sites, 1.94 Å from the guest."}, "B": {"energy, eV": 0.53, "form": "The guest lies off the sites, 1.34 Å from the nearest."}, "C": {"energy, eV": 0.08, "form": "The guest lies off the sites, 1.32 Å from the nearest. Empty or shared site: Si (1.3 Å from the guest). An atom of Si lies off the sites, 2.03 Å from the guest."}}, "hops": [{"from": "A", "to": "B", "in which": "the guest moves 1.95 Å and an atom of Ni moves 1.09 Å", "top, eV": 0.6}, {"from": "B", "to": "C", "in which": "the guest moves 1.26 Å", "top, eV": 0.59}, {"from": "C", "to": "B", "in which": "the guest moves 1.26 Å", "top, eV": 0.59}, {"from": "B", "to": "A", "in which": "the guest moves 1.95 Å and an atom of Ni moves 1.09 Å", "top, eV": 0.6}]}, "run_times": ["r²SCAN relaxation of the perfect supercell, in our DFT code (96 atoms): 31 s on 16 vCPUs (AMD EPYC).", "r²SCAN single points at the full cutoff, on the fine mesh with a search for lower electronic states, and on the coarse mesh, in our DFT code, 9 runs (96 to 97 atoms): 29 to 42 s each on one H100.", "single points in PBEsol, RPBE, optB86b-vdW, in our DFT code, 2 runs (96 to 97 atoms): 16 to 34 s each on one H100.", "relaxations of a reference crystal or molecule in each functional, in our DFT code, 8 runs (1 to 12 atoms): 6 to 52 s each on 8 vCPUs (AMD EPYC).", "a search for forms and paths with the learned potential PET-OMat-S 1.0, which only proposes structures (97 atoms): 893 s on 8 vCPUs (AMD EPYC).", "a stretch of the search for the lowest path, which is many r²SCAN relaxations and elastic bands, in our DFT code (97 atoms): 209 s on one H100."]}